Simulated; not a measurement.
{"subject": "Diffusion of As in place of Si, with one Si vacancy, along the (112)[1-10] symmetric tilt boundary of WSi2 (C11b)", "series": ["Vacancies, alone or with a guest, diffusing along the (112)[1-10] symmetric tilt boundary of WSi2 (C11b), in which the moving element changes", "Diffusion of As in place of Si, with one Si vacancy, along grain boundaries of WSi2 (C11b), in which the boundary changes"], "method": "Plane-wave PAW r²SCAN, at a cutoff of 390 eV, with no spin–orbit coupling, zero-point energy, tunnelling or entropy. The periodic cell has 168 sites and one defect, 9.1 Å from its images. Its size is fixed, as are the atoms at its second boundary, 14.1 Å away. The perfect crystal's cell has 81 sites, and meshes that are about as dense. A learned potential proposed the defect's forms and the hops between them, some of several atoms at once, within about 4.5 Å of the boundary. An optimiser of ours then relaxed on r²SCAN's forces the forms that might be lowest, and the forms and saddles of the lowest routes, aiming at 0.03 eV/Å, on 5 k-points and with a Gaussian smearing of 0.25 eV. Those runs had no spin. It passed by those of the host's hops that the potential, corrected by the case's DFT results, put about 0.3 eV or more under their route's top. Hops in which atoms pass from site to site in a ring round the cell, or that take an antisite about half its width from the rest of the defect, were left out. Each relaxed hop was traced from end to end, in steps that move no atom by more than about 1 Å, so a short one may have no points but its ends and its top. No frequencies were calculated. Each energy is a single point on 24 k-points, with a search for lower electronic states, extrapolated from a smearing of 0.15 eV. There the program solves a few k-points and interpolates to the rest, and the search's trials take a coarser mesh. The other methods are such single points on r²SCAN's deciding structures, on 24 k-points, scaled to their own volume of WSi2: PBEsol (330 eV, lengths × 0.9988) and RPBE (330 eV, lengths × 1.011). Lengths, charges and moments are r²SCAN's. A route is a chain of hops that carries As on without end, at least partly along the named direction, and its migration barrier is its highest point over that defect's lowest form. A guest and its vacancy or extra atom travel together, within about half the cell's width, so routes on which they part are left out. Of the host's atoms only Si was sent from site to site, so forms and routes with antisites weren't sought, though any that turned up count. They could raise or lower the barrier. Each migration barrier counts from the lowest state in its own cell, so where the boundary binds the mover it can have a higher one than the crystal and still carry more.", "known_errors": "In random cases without a gap, a second search, twice as hard and on another potential, changed the easiest direction's value by 0.03 eV on average (2% of the mean value), and by over 0.1 eV in 4 of 32, and the other direction's by 0.02 eV on average (1% of the mean value), and by over 0.1 eV in 3 of 32. In tests, mostly of metals' grain boundaries, a new search in a cell of about twice the area changed the easiest direction's value by 0.15 eV on average (8% of the mean value), and by over 0.1 eV in 7 of 12, and the other direction's by 0.13 eV on average (6% of the mean value), and by over 0.1 eV in 3 of 11. One ordered boundary or interface at 0 K isn't a real one, which is more disordered and has many routes. In MoSi2 and WSi2 a defect's energy can converge slowly with the cell's size. So a weak binding's sign may differ at a lower coverage. For Si sites at this twin the two cells' errors mostly cancel, so the perfect crystal's usual cell is kept. ", "lab_check": "Too few measurements could be compared to pass or fail our migration barriers in conducting compounds. The mean error of r²SCAN was 1.56 eV for 3 loosely measured activation energies of guests in films of TiN (205% of their size, with all of ours too high). Such measurements disagree widely, and a film may have open gaps between its grains.", "clean_boundary": {"method": "r²SCAN", "crystal": "C11b", "disorientation_deg": 60.27, "energy_J_m2": 1.663, "excess_volume_A": 0.39, "work_of_separation_J_m2": 3.43, "roomiest_hole_radius_A": 2.3, "roomiest_hole_radius_in_the_bulk_A": 1.74, "repeat_in_coincidence_cells": 1, "found_by": "A search of 8,055 trials on interatomic potentials, ranked by the learned PET-MAD, varied the grains' slide, the boundary's number of atoms and its repeat, at the crystal's composition. r²SCAN relaxed the lowest candidates, and this is the lowest of those that ended soundly, or the simplest that ties with it. Another form lies within 3% of its energy."}, "in_the_perfect_crystal": [{"defect": "As in place of Si, with one Si vacancy", "searched": {"PET-MAD": {"starts": 42, "forms": 11, "paths": 15}, "r²SCAN": {"forms": 3, "paths": 2}}, "forms": [{"form": "A", "As": {"neighbours_A": {"W": [2.57, 2.57, 2.57, 2.57, 2.8], "Si": [2.76, 2.77, 2.77, 2.77, 3.23, 3.23, 3.23, 3.23]}, "next_atom_beyond_those_A": 3.96, "Voronoi_volume_A3": 15.7, "from_the_nearest_Si_site_A": 0.2, "Bader_charge_e": -0.59}, "emptiest_Si_site_before_it_was_emptied": {"neighbours_A": {"Si": [2.58, 2.63, 2.63, 2.63, 2.63, 3.21, 3.21, 3.21, 3.21], "W": [2.61, 2.61, 2.61, 2.61, 2.61]}, "next_atom_beyond_those_A": 4.12, "Voronoi_volume_A3": 13.4}, "nearest_atom_to_that_site_now_A": 2.37, "As_to_that_A": 2.37, "over_the_lowest_form_eV": {"r²SCAN": 0.0}}, {"form": "B", "As": {"neighbours_A": {"W": [2.54, 2.6, 2.65, 2.65, 2.78], "Si": [2.63, 2.63, 2.69, 2.78, 3.04, 3.04]}, "next_atom_beyond_those_A": 3.34, "Voronoi_volume_A3": 15.3, "from_the_nearest_Si_site_A": 0.18, "Bader_charge_e": -0.5}, "emptiest_Si_site_before_it_was_emptied": {"neighbours_A": {"Si": [2.58, 2.63, 2.63, 2.63, 2.63, 3.21, 3.21, 3.21, 3.21], "W": [2.61, 2.61, 2.61, 2.61, 2.61]}, "next_atom_beyond_those_A": 4.12, "Voronoi_volume_A3": 13.4}, "nearest_atom_to_that_site_now_A": 2.43, "As_to_that_A": 2.45, "over_the_lowest_form_eV": {"r²SCAN": 0.18}}, {"form": "C", "As": {"neighbours_A": {"W": [2.59, 2.59, 2.63, 2.64, 2.64], "Si": [2.64, 2.64, 2.64, 2.71, 2.71, 3.22, 3.22, 3.34]}, "next_atom_beyond_those_A": 3.99, "Voronoi_volume_A3": 14.0, "from_the_nearest_Si_site_A": 0.06, "Bader_charge_e": -0.59}, "emptiest_Si_site_before_it_was_emptied": {"neighbours_A": {"Si": [2.58, 2.63, 2.63, 2.63, 2.63, 3.21, 3.21, 3.21, 3.21], "W": [2.61, 2.61, 2.61, 2.61, 2.61]}, "next_atom_beyond_those_A": 4.12, "Voronoi_volume_A3": 13.4}, "nearest_atom_to_that_site_now_A": 2.44, "As_to_that_A": 3.15, "over_the_lowest_form_eV": {"r²SCAN": 0.38}}], "main_hops": [{"hop": 1, "between_forms": ["B", "B"], "atoms_that_move_A": [["As", 2.27]], "As_at_the_top": {"neighbours_A": {"W": [2.4, 2.4], "Si": [2.46, 2.46]}, "next_atom_beyond_those_A": 2.92, "Voronoi_volume_A3": 16.9, "Bader_charge_e": -0.48}, "top_over_its_two_ends_eV": {"r²SCAN": [0.73, 0.73]}, "top_over_the_lowest_form_eV": {"r²SCAN": 0.91}}, {"hop": 2, "between_forms": ["B", "C"], "atoms_that_move_A": [["Si", 2.41]], "Si_at_the_top": {"neighbours_A": {"Si": [2.37, 2.39], "W": [2.38, 2.4]}, "next_atom_beyond_those_A": 2.85, "Voronoi_volume_A3": 16.4, "Bader_charge_e": 0.06}, "top_over_its_two_ends_eV": {"r²SCAN": [0.82, 0.62]}, "top_over_the_lowest_form_eV": {"r²SCAN": 1.0}}], "lowest_route_in_any_direction": {"hops_in_a_repeat": 10, "repeat_A": 4.54, "highest_hop": 2, "migration_barrier_eV": {"r²SCAN": 1.0, "PBEsol": 0.99, "RPBE": 0.91}}}], "at_the_boundary": [{"defect": "As in place of Si, with one Si vacancy", "searched": {"PET-MAD": {"starts": 96, "forms": 82, "paths": 280}, "r²SCAN": {"forms": 28, "paths": 15, "further_tops_looked_at": 27}}, "forms": [{"form": "A", "As": {"height_A": 0.0, "neighbours_A": {"W": [2.66, 2.66, 3.04, 3.05, 3.22, 3.23], "Si": [2.86, 2.86, 2.86, 2.87]}, "next_atom_beyond_those_A": 3.38, "Voronoi_volume_A3": 19.2, "from_the_nearest_Si_site_A": 1.12}, "emptiest_Si_site_before_it_was_emptied": {"height_A": 1.12, "neighbours_A": {"Si": [2.24, 2.44, 2.61, 2.61, 3.0, 3.0], "W": [2.46, 2.56, 2.73, 2.73]}, "next_atom_beyond_those_A": 3.58, "Voronoi_volume_A3": 14.0}, "nearest_atom_to_that_site_now_A": 1.13, "As_to_that_A": 1.13, "over_the_lowest_form_eV": {"r²SCAN": 0.0}}, {"form": "B", "As": {"height_A": 0.42, "neighbours_A": {"W": [2.6, 2.6, 2.73, 2.94], "Si": [2.81, 2.81, 3.0, 3.11, 3.11]}, "next_atom_beyond_those_A": 3.37, "Voronoi_volume_A3": 18.9, "from_the_nearest_Si_site_A": 0.71}, "emptiest_Si_site_before_it_was_emptied": {"height_A": 1.12, "neighbours_A": {"Si": [2.24, 2.44, 2.61, 2.61, 3.0, 3.0], "W": [2.46, 2.56, 2.73, 2.73]}, "next_atom_beyond_those_A": 3.58, "Voronoi_volume_A3": 14.0}, "nearest_atom_to_that_site_now_A": 1.54, "As_to_that_A": 1.54, "over_the_lowest_form_eV": {"r²SCAN": 0.03}}, {"form": "C", "As": {"height_A": 1.06, "neighbours_A": {"Si": [2.26, 2.51, 2.77, 2.77, 3.04, 3.04], "W": [2.48, 2.56, 2.67, 2.67]}, "next_atom_beyond_those_A": 3.53, "Voronoi_volume_A3": 14.7, "from_the_nearest_Si_site_A": 0.06}, "emptiest_Si_site_before_it_was_emptied": {"height_A": 1.12, "neighbours_A": {"Si": [2.24, 2.44, 2.61, 2.61, 3.0, 3.0], "W": [2.46, 2.56, 2.73, 2.73]}, "next_atom_beyond_those_A": 3.58, "Voronoi_volume_A3": 14.0}, "nearest_atom_to_that_site_now_A": 1.63, "As_to_that_A": 4.54, "over_the_lowest_form_eV": {"r²SCAN": 0.71}}, {"form": "D", "As": {"height_A": 2.66, "neighbours_A": {"W": [2.57, 2.63, 2.66, 2.7, 2.7], "Si": [2.64, 2.65, 2.7, 2.77, 2.77, 3.01, 3.24, 3.33]}, "next_atom_beyond_those_A": 3.99, "Voronoi_volume_A3": 14.5, "from_the_nearest_Si_site_A": 0.12}, "emptiest_Si_site_before_it_was_emptied": {"height_A": 1.12, "neighbours_A": {"Si": [2.24, 2.44, 2.61, 2.61, 3.0, 3.0], "W": [2.46, 2.56, 2.73, 2.73]}, "next_atom_beyond_those_A": 3.58, "Voronoi_volume_A3": 14.0}, "nearest_atom_to_that_site_now_A": 1.65, "As_to_that_A": 2.89, "over_the_lowest_form_eV": {"r²SCAN": 0.77}}, {"form": "E", "As": {"height_A": 2.74, "neighbours_A": {"W": [2.58, 2.58, 2.62, 2.65, 2.76], "Si": [2.71, 2.71, 2.72, 2.73, 2.79, 3.01, 3.05, 3.22, 3.25]}, "next_atom_beyond_those_A": 4.07, "Voronoi_volume_A3": 14.2, "from_the_nearest_Si_site_A": 0.04}, "emptiest_Si_site_before_it_was_emptied": {"height_A": 1.12, "neighbours_A": {"Si": [2.24, 2.44, 2.61, 2.61, 3.0, 3.0], "W": [2.46, 2.56, 2.73, 2.73]}, "next_atom_beyond_those_A": 3.58, "Voronoi_volume_A3": 14.0}, "nearest_atom_to_that_site_now_A": 1.65, "As_to_that_A": 4.42, "over_the_lowest_form_eV": {"r²SCAN": 0.85}}, {"form": "F", "As": {"height_A": 0.14, "neighbours_A": {"Si": [2.34, 2.44], "W": [2.52, 2.67, 2.68, 2.81]}, "next_atom_beyond_those_A": 3.33, "Voronoi_volume_A3": 17.9, "from_the_nearest_Si_site_A": 1.76}, "emptiest_Si_site_before_it_was_emptied": {"height_A": 1.34, "neighbours_A": {"W": [2.59, 2.64, 2.64, 2.66, 2.76], "Si": [2.6, 2.61, 2.61, 2.68, 2.74]}, "next_atom_beyond_those_A": 3.4, "Voronoi_volume_A3": 14.6}, "nearest_atom_to_that_site_now_A": 1.89, "As_to_that_A": 1.89, "host_atoms_well_off_their_sites": 1, "over_the_lowest_form_eV": {"r²SCAN": 0.95}}, {"form": "G", "As": {"height_A": 1.11, "neighbours_A": {"Si": [2.27, 2.49, 2.58, 2.8], "W": [2.46, 2.6, 2.67, 2.84]}, "next_atom_beyond_those_A": 3.12, "Voronoi_volume_A3": 15.1, "from_the_nearest_Si_site_A": 0.14, "Bader_charge_e": -0.89}, "emptiest_Si_site_before_it_was_emptied": {"height_A": 2.76, "neighbours_A": {"W": [2.6, 2.6, 2.61, 2.63, 2.76], "Si": [2.6, 2.65, 2.65, 2.66, 2.74, 3.0, 3.0, 3.23, 3.23]}, "next_atom_beyond_those_A": 4.11, "Voronoi_volume_A3": 13.7}, "nearest_atom_to_that_site_now_A": 2.45, "As_to_that_A": 2.89, "over_the_lowest_form_eV": {"r²SCAN": 1.93}}, {"form": "H", "As": {"height_A": 2.77, "neighbours_A": {"W": [2.57, 2.57, 2.61, 2.65, 2.81], "Si": [2.67, 2.69, 2.76, 2.8, 2.8, 3.08, 3.08, 3.25, 3.25]}, "next_atom_beyond_those_A": 4.08, "Voronoi_volume_A3": 14.4, "from_the_nearest_Si_site_A": 0.01, "Bader_charge_e": -0.52}, "emptiest_Si_site_before_it_was_emptied": {"height_A": 2.76, "neighbours_A": {"W": [2.6, 2.6, 2.61, 2.63, 2.76], "Si": [2.6, 2.65, 2.65, 2.66, 2.74, 3.0, 3.0, 3.23, 3.23]}, "next_atom_beyond_those_A": 4.11, "Voronoi_volume_A3": 13.7}, "nearest_atom_to_that_site_now_A": 2.45, "As_to_that_A": 4.54, "over_the_lowest_form_eV": {"r²SCAN": 2.03}}], "main_hops": [{"hop": 1, "between_forms": ["one that isn't listed", "one that isn't listed"], "atoms_that_move_A": [["Si", 2.57], ["Si", 2.57], ["Si", 1.7], ["Si", 1.7]], "Si_at_the_top": {"height_A": 1.2, "neighbours_A": {"Si": [2.29, 2.38, 2.67, 2.92], "W": [2.5, 2.55, 2.56]}, "next_atom_beyond_those_A": 3.19, "Voronoi_volume_A3": 16.0, "Bader_charge_e": -0.16}, "top_over_the_lowest_form_eV": {"r²SCAN": 1.78}}, {"hop": 2, "between_forms": ["F", "C"], "atoms_that_move_A": [["Si", 2.15], ["As", 1.72], ["Si", 1.57]], "As_at_the_top": {"height_A": 1.12, "neighbours_A": {"Si": [2.29, 2.49, 2.77, 2.99], "W": [2.51, 2.55, 2.59]}, "next_atom_beyond_those_A": 3.21, "Voronoi_volume_A3": 16.9, "Bader_charge_e": -0.76}, "top_over_its_two_ends_eV": {"r²SCAN": [0.91, 1.15]}, "top_over_the_lowest_form_eV": {"r²SCAN": 1.86}}, {"hop": 3, "between_forms": ["D", "G"], "atoms_that_move_A": [["As", 2.78]], "As_at_the_top": {"height_A": 1.79, "neighbours_A": {"Si": [2.26, 2.27, 2.79], "W": [2.53, 2.57, 2.6, 2.88]}, "next_atom_beyond_those_A": 3.38, "Voronoi_volume_A3": 16.2, "Bader_charge_e": -1.24}, "top_over_its_two_ends_eV": {"r²SCAN": [1.77, 0.6]}, "top_over_the_lowest_form_eV": {"r²SCAN": 2.54}}, {"hop": 4, "between_forms": ["E", "H"], "atoms_that_move_A": [["Si", 2.44], ["Si", 2.41]], "Si_at_the_top": {"height_A": 1.16, "neighbours_A": {"Si": [2.26, 2.41, 2.77, 2.77], "W": [2.49, 2.53, 2.63]}, "next_atom_beyond_those_A": 2.98, "Voronoi_volume_A3": 15.4, "Bader_charge_e": -0.16}, "top_over_its_two_ends_eV": {"r²SCAN": [1.97, 0.8]}, "top_over_the_lowest_form_eV": {"r²SCAN": 2.82}}], "lowest_route_along_[1-10]": {"hops_in_a_repeat": 9, "repeat_A": {"[1-10]": 4.54, "[11-1]": 0.0}, "highest_hop": 2, "migration_barrier_eV": {"r²SCAN": 1.86, "PBEsol": 1.91, "RPBE": 1.76}}, "lowest_route_along_[11-1]": {"hops_in_a_repeat": 13, "repeat_A": {"[1-10]": 0.0, "[11-1]": 4.52}, "highest_hop": 4, "migration_barrier_eV": {"r²SCAN": 2.82, "PBEsol": 2.84, "RPBE": 2.61}}}], "result": {"in the perfect crystal": {"migration_barrier_eV": {"r²SCAN": 1.0, "PBEsol": 0.99, "RPBE": 0.91}}, "along [1-10]": {"migration_barrier_eV": {"r²SCAN": 1.86, "PBEsol": 1.91, "RPBE": 1.76}}, "along [11-1]": {"migration_barrier_eV": {"r²SCAN": 2.82, "PBEsol": 2.84, "RPBE": 2.61}}, "segregation_energy_eV_negative_if_bound": {"r²SCAN": -1.83, "PBEsol": -1.89, "RPBE": -1.7}, "easiest_top_over_the_lowest_state_in_the_perfect_crystal_eV": {"r²SCAN": 0.04, "PBEsol": 0.02, "RPBE": 0.06}, "easiest_direction_less_the_perfect_crystal_eV": {"r²SCAN": 0.86, "PBEsol": 0.92, "RPBE": 0.84}, "agreement": "The methods agree on the sign. In r²SCAN, PBEsol and RPBE the migration barrier is higher along the boundary. They span 0.08 eV, or 9% of the largest.", "with_the_segregation_energy_counted": {"about": "That difference plus the segregation energy is the change in the activation energy of the flux that this defect carries, while it's dilute and in equilibrium with the perfect crystal. A strongly bound one soon fills its sites, and then gains less. Another defect may carry more.", "easiest_direction_less_the_perfect_crystal_eV": {"r²SCAN": -0.97, "PBEsol": -0.97, "RPBE": -0.86}, "agreement": "The methods agree on the sign. In r²SCAN, PBEsol and RPBE that flux has a lower activation energy along the boundary. They span 0.11 eV, or 11% of the largest."}, "log10_rates": {"about": "The common logarithm of (kT/h) exp(−E/kT), per second, with that migration barrier as E. The prefactor is assumed, and entropies and correlation are left out, so it may be off by a few powers of ten. It's for a defect that is already there.", "at_100_C": {"easiest direction": {"r²SCAN": -12.2, "PBEsol": -12.9, "RPBE": -10.9, "spread": 2.0}, "perfect crystal": {"r²SCAN": -0.6, "PBEsol": -0.5, "RPBE": 0.6, "spread": 1.2}}, "at_400_C": {"easiest direction": {"r²SCAN": -0.8, "PBEsol": -1.2, "RPBE": -0.0, "spread": 1.2}, "perfect crystal": {"r²SCAN": 5.7, "PBEsol": 5.7, "RPBE": 6.3, "spread": 0.6}}}}, "structures": {"of": "As in place of Si, with one Si vacancy, at the boundary, relaxed in r²SCAN", "cell_A": [[9.0838, 0.0, 0.0], [4.5419, 9.0292, 0.0], [0.0, 0.0, 28.2656]], "boundary_at_z_A": 14.13, "symbols": "W W W W Si Si Si Si Si Si Si Si Si Si Si Si Si Si Si Si W W W W W W W W W W W W W W W W W W W W W W W W W W W W W W W W W W W W W W W W W W W W W W W W W W W W Si Si Si Si Si Si Si Si Si Si Si Si Si Si Si Si Si Si Si Si Si Si Si Si Si Si Si Si Si Si Si Si Si Si Si Si Si Si Si Si Si Si Si Si Si Si Si Si Si Si Si Si Si Si Si Si Si Si Si Si Si Si Si Si Si Si Si Si Si Si Si Si Si Si Si Si Si Si Si Si Si Si Si Si Si Si Si Si Si Si Si Si Si Si As", "lowest_form_A": [[1.14, 0.5, 0.0], [5.68, 0.5, 0.0], [5.68, 5.01, 0.0], [10.22, 5.01, 0.0], [3.41, 3.99, 1.12], [1.14, 2.72, 1.34], [1.14, 2.72, 26.92], [3.41, 3.99, 27.15], [7.95, 3.99, 1.12], [5.68, 2.72, 1.34], [5.68, 2.72, 26.92], [7.95, 3.99, 27.15], [7.95, 8.51, 1.12], [5.68, 7.23, 1.34], [5.68, 7.23, 26.92], [7.95, 8.51, 27.15], [12.49, 8.51, 1.12], [10.22, 7.23, 1.34], [10.22, 7.23, 26.92], [12.49, 8.51, 27.15], [3.4, 1.68, 2.22], [1.14, 2.81, 4.12], [3.4, 3.95, 6.13], [1.14, 0.56, 8.08], [3.41, 1.7, 10.07], [1.13, 2.83, 12.0], [3.4, 3.99, 14.13], [1.13, 2.83, 16.26], [3.41, 1.7, 18.2], [1.13, 0.56, 20.18], [3.4, 3.95, 22.14], [1.14, 2.81, 24.15], [3.4, 1.68, 26.04], [7.95, 1.68, 2.22], [5.68, 2.81, 4.11], [7.95, 3.95, 6.13], [5.68, 0.56, 8.05], [7.95, 1.7, 10.07], [5.68, 2.83, 11.93], [7.95, 3.99, 14.13], [5.68, 2.82, 16.34], [7.95, 1.7, 18.2], [5.68, 0.56, 20.22], [7.95, 3.95, 22.14], [5.68, 2.81, 24.15], [7.95, 1.68, 26.04], [7.95, 6.19, 2.22], [5.68, 7.32, 4.12], [7.95, 8.46, 6.13], [5.68, 5.08, 8.05], [7.96, 6.21, 10.05], [5.68, 7.31, 11.96], [8.06, 8.5, 14.13], [5.68, 7.31, 16.31], [7.96, 6.22, 18.22], [5.68, 5.08, 20.21], [7.95, 8.46, 22.14], [5.68, 7.32, 24.15], [7.95, 6.19, 26.04], [12.49, 6.19, 2.22], [10.22, 7.32, 4.11], [12.49, 8.46, 6.13], [10.22, 5.08, 8.05], [12.48, 6.21, 10.05], [10.22, 7.33, 11.93], [12.38, 8.5, 14.13], [10.22, 7.33, 16.33], [12.48, 6.22, 18.22], [10.22, 5.08, 20.21], [12.49, 8.46, 22.14], [10.22, 7.32, 24.15], [12.49, 6.19, 26.04], [1.14, 0.54, 2.78], [3.4, 3.94, 3.57], [3.4, 1.68, 4.78], [1.14, 0.55, 5.46], [1.14, 2.82, 6.75], [3.4, 1.68, 7.45], [3.4, 3.96, 8.74], [1.13, 2.81, 9.44], [1.14, 0.57, 10.75], [3.4, 3.96, 11.4], [3.41, 1.76, 12.8], [3.41, 1.76, 15.46], [3.4, 3.96, 16.87], [1.13, 0.57, 17.52], [1.13, 2.81, 18.83], [3.4, 3.96, 19.52], [3.4, 1.68, 20.82], [1.13, 2.82, 21.51], [1.14, 0.55, 22.81], [3.4, 1.68, 23.49], [3.41, 3.94, 24.7], [1.14, 0.54, 25.48], [5.68, 0.54, 2.78], [7.95, 3.94, 3.57], [7.95, 1.68, 4.78], [5.68, 0.55, 5.44], [5.68, 2.82, 6.74], [7.95, 1.68, 7.45], [7.95, 3.96, 8.74], [5.68, 2.83, 9.4], [5.68, 0.56, 10.6], [7.95, 3.96, 11.4], [7.94, 1.76, 12.8], [5.68, 0.5, 13.01], [5.68, 0.5, 15.26], [7.94, 1.76, 15.46], [7.95, 3.96, 16.87], [5.68, 0.56, 17.67], [5.68, 2.83, 18.86], [7.95, 3.96, 19.52], [7.95, 1.68, 20.82], [5.68, 2.82, 21.52], [5.68, 0.55, 22.82], [7.95, 1.68, 23.49], [7.95, 3.94, 24.7], [5.68, 0.54, 25.49], [5.68, 5.06, 2.78], [7.95, 8.46, 3.57], [7.95, 6.2, 4.78], [5.68, 5.06, 5.45], [5.68, 7.34, 6.75], [7.95, 6.2, 7.44], [7.94, 8.48, 8.76], [5.68, 7.35, 9.42], [5.68, 5.11, 10.62], [7.91, 8.49, 11.45], [7.95, 6.3, 12.81], [5.68, 5.02, 13.02], [5.68, 5.02, 15.25], [7.95, 6.3, 15.46], [7.91, 8.49, 16.81], [5.68, 5.11, 17.65], [5.68, 7.35, 18.84], [7.94, 8.48, 19.5], [7.95, 6.2, 20.82], [5.68, 7.34, 21.51], [5.68, 5.06, 22.82], [7.95, 6.2, 23.49], [7.95, 8.46, 24.7], [5.68, 5.06, 25.49], [10.22, 5.06, 2.78], [12.49, 8.46, 3.57], [12.49, 6.2, 4.78], [10.22, 5.06, 5.45], [10.22, 7.34, 6.75], [12.49, 6.2, 7.44], [12.49, 8.48, 8.76], [10.22, 7.34, 9.4], [10.22, 5.06, 10.61], [12.52, 8.49, 11.45], [12.49, 6.3, 12.81], [10.22, 5.04, 13.02], [10.22, 5.04, 15.24], [12.49, 6.3, 15.46], [12.52, 8.49, 16.81], [10.22, 5.06, 17.66], [10.22, 7.34, 18.87], [12.49, 8.48, 19.5], [12.49, 6.2, 20.82], [10.22, 7.34, 21.52], [10.22, 5.06, 22.82], [12.49, 6.2, 23.49], [12.49, 8.46, 24.7], [10.22, 5.06, 25.49], [1.13, 0.65, 14.13]], "top_of_the_easiest_route_A": [[1.14, 0.5, 0.0], [5.68, 0.5, 0.0], [5.68, 5.01, 0.0], [10.22, 5.01, 0.0], [3.41, 3.99, 1.12], [1.14, 2.72, 1.34], [1.14, 2.72, 26.92], [3.41, 3.99, 27.15], [7.95, 3.99, 1.12], [5.68, 2.72, 1.34], [5.68, 2.72, 26.92], [7.95, 3.99, 27.15], [7.95, 8.51, 1.12], [5.68, 7.23, 1.34], [5.68, 7.23, 26.92], [7.95, 8.51, 27.15], [12.49, 8.51, 1.12], [10.22, 7.23, 1.34], [10.22, 7.23, 26.92], [12.49, 8.51, 27.15], [3.41, 1.68, 2.21], [1.14, 2.81, 4.1], [3.4, 3.95, 6.1], [1.14, 0.57, 8.01], [3.4, 1.69, 10.02], [1.2, 2.86, 11.9], [3.41, 4.0, 14.13], [1.15, 2.8, 16.34], [3.41, 1.68, 18.25], [1.14, 0.55, 20.24], [3.41, 3.94, 22.16], [1.14, 2.8, 24.17], [3.41, 1.68, 26.06], [7.95, 1.68, 2.21], [5.68, 2.81, 4.1], [7.95, 3.95, 6.1], [5.67, 0.57, 8.02], [7.95, 1.7, 9.96], [5.61, 2.86, 11.89], [7.95, 4.06, 14.21], [5.66, 2.8, 16.34], [7.95, 1.69, 18.24], [5.68, 0.55, 20.24], [7.95, 3.94, 22.16], [5.68, 2.8, 24.17], [7.95, 1.68, 26.05], [7.95, 6.2, 2.21], [5.68, 7.33, 4.1], [7.95, 8.46, 6.1], [5.67, 5.09, 8.02], [7.94, 6.22, 10.05], [5.67, 7.39, 11.95], [7.98, 8.5, 14.17], [5.68, 7.32, 16.36], [7.95, 6.2, 18.25], [5.68, 5.07, 20.24], [7.95, 8.45, 22.16], [5.68, 7.32, 24.17], [7.95, 6.19, 26.05], [12.49, 6.2, 2.21], [10.22, 7.33, 4.1], [12.49, 8.47, 6.1], [10.22, 5.09, 8.02], [12.49, 6.23, 10.02], [10.22, 7.36, 11.94], [12.46, 8.44, 14.23], [10.22, 7.32, 16.36], [12.49, 6.2, 18.24], [10.22, 5.07, 20.24], [12.49, 8.45, 22.16], [10.22, 7.32, 24.17], [12.49, 6.19, 26.05], [1.14, 0.54, 2.77], [3.4, 3.95, 3.56], [3.4, 1.69, 4.76], [1.13, 0.55, 5.42], [1.13, 2.83, 6.72], [3.4, 1.69, 7.41], [3.4, 3.97, 8.72], [1.13, 2.84, 9.37], [1.14, 0.58, 10.57], [3.41, 3.98, 11.36], [3.45, 1.76, 12.78], [1.24, 0.47, 15.23], [3.42, 1.78, 15.44], [3.4, 3.94, 16.89], [1.12, 0.55, 17.67], [1.14, 2.81, 18.89], [3.41, 3.95, 19.55], [3.41, 1.68, 20.85], [1.14, 2.81, 21.54], [1.14, 0.54, 22.84], [3.41, 1.68, 23.5], [3.41, 3.94, 24.71], [1.14, 0.54, 25.5], [5.68, 0.54, 2.77], [7.95, 3.95, 3.56], [7.95, 1.69, 4.76], [5.68, 0.55, 5.43], [5.68, 2.83, 6.72], [7.95, 1.7, 7.42], [7.95, 3.98, 8.75], [5.68, 2.84, 9.37], [7.95, 3.83, 11.5], [6.04, 0.63, 12.95], [5.66, 0.59, 10.6], [5.64, 0.46, 15.19], [7.93, 1.78, 15.4], [7.95, 3.94, 16.88], [5.68, 0.55, 17.66], [5.68, 2.81, 18.89], [7.95, 3.95, 19.55], [7.95, 1.68, 20.85], [5.68, 2.81, 21.54], [5.68, 0.54, 22.84], [7.95, 1.68, 23.5], [7.95, 3.94, 24.71], [5.68, 0.54, 25.5], [5.68, 5.06, 2.77], [7.95, 8.46, 3.56], [7.95, 6.2, 4.76], [5.68, 5.07, 5.43], [5.68, 7.34, 6.73], [7.95, 6.21, 7.43], [7.95, 8.48, 8.74], [5.68, 7.35, 9.39], [5.69, 5.09, 10.59], [7.95, 8.51, 11.45], [7.95, 6.31, 12.8], [5.71, 5.03, 13.01], [5.68, 5.01, 15.25], [7.95, 6.28, 15.46], [7.96, 8.46, 16.9], [5.68, 5.06, 17.68], [5.68, 7.32, 18.89], [7.95, 8.46, 19.55], [7.95, 6.19, 20.85], [5.68, 7.33, 21.54], [5.68, 5.05, 22.84], [7.95, 6.19, 23.5], [7.95, 8.45, 24.71], [5.68, 5.05, 25.5], [10.22, 5.06, 2.77], [12.49, 8.46, 3.56], [12.49, 6.2, 4.76], [10.22, 5.07, 5.43], [10.22, 7.34, 6.73], [12.49, 6.21, 7.42], [12.49, 8.48, 8.7], [10.21, 7.35, 9.39], [10.2, 5.09, 10.59], [12.47, 8.5, 11.33], [12.48, 6.3, 12.79], [10.2, 5.02, 13.01], [10.21, 5.0, 15.26], [12.49, 6.26, 15.49], [12.49, 8.48, 16.89], [10.22, 5.06, 17.68], [10.22, 7.32, 18.9], [12.49, 8.46, 19.55], [12.49, 6.19, 20.85], [10.22, 7.33, 21.54], [10.22, 5.05, 22.84], [12.49, 6.19, 23.5], [12.49, 8.45, 24.71], [10.22, 5.05, 25.5], [0.68, 0.68, 13.01]]}, "run_times": ["search for forms and paths on the learned potential PET-MAD, 2 runs (167 atoms): 41 to 1,622 s each on 16 vCPUs (AMD EPYC 9755, Intel Xeon).", "r²SCAN relaxations of forms, paths and saddles in the DFT code, 56 runs (80 to 167 atoms): 132 to 5,209 s each on 8 vCPUs (AMD EPYC, AMD EPYC 9755, Intel Xeon, Intel Xeon 6975P-C).", "search for forms and paths on the learned potential PET-MAD, 16 runs (80 to 167 atoms): 2 to 890 s each on 8 vCPUs (AMD EPYC, AMD EPYC 9755, Intel Xeon).", "r²SCAN relaxations of forms, paths and saddles in the DFT code, 11 runs (167 atoms): 12 to 122 s each on one H100.", "force constants on the learned potential PET-MAD, from which DFT's optimiser starts, 9 runs (167 atoms): 43 to 82 s each on 8 vCPUs (AMD EPYC 9755).", "r²SCAN single point, with a search for lower electronic states, in the DFT code, 12 runs (167 atoms): 39 to 67 s each on one H100.", "PBEsol stresses of the perfect crystal, for its lattice, in the DFT code (3 atoms): 22 s on 16 vCPUs (AMD EPYC).", "PBEsol single point, with a search for lower electronic states, in the DFT code, 4 runs (167 atoms): 24 to 25 s each on one H100.", "RPBE stresses of the perfect crystal, for its lattice, in the DFT code (3 atoms): 25 s on 16 vCPUs (AMD EPYC).", "RPBE single point, with a search for lower electronic states, in the DFT code, 4 runs (167 atoms): 21 to 49 s each on one H100.", "r²SCAN single point, with a search for lower electronic states, in the DFT code (168 atoms): 713 s on 16 vCPUs (Intel Xeon).", "PBEsol single point, with a search for lower electronic states, in the DFT code (168 atoms): 23 s on one H200.", "RPBE single point, with a search for lower electronic states, in the DFT code (168 atoms): 29 s on one H200.", "r²SCAN single point, with a search for lower electronic states, in the DFT code, 6 runs (80 to 81 atoms): 202 to 643 s each on 8 vCPUs (AMD EPYC, Intel Xeon).", "PBEsol single point, with a search for lower electronic states, in the DFT code, 3 runs (80 to 81 atoms): 87 to 208 s each on 8 vCPUs (AMD EPYC, Intel Xeon).", "RPBE single point, with a search for lower electronic states, in the DFT code, 3 runs (80 to 81 atoms): 105 to 129 s each on 8 vCPUs (AMD EPYC, Intel Xeon)."]}